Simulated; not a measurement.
{"formula": "CaPdPt2O6", "space_group": "Cmmm", "property": "lattice thermal conductivity", "of": {"temperature_K": 300}, "method": {"name": "the phonons' Boltzmann equation with three-phonon, four-phonon and isotope scattering, and wave-like tunnelling between branches, on forces from r²SCAN", "program": "The DFT code, phono3py 4.13 and FourPhonon 1.3, with our own scripts for the force constants", "known_error": "In our test of r²SCAN near 300 K on 44 crystals that are bonded in three dimensions, it lay typically 13% above single crystals' measured values and 50% above polycrystals', and one in ten was off by a factor of 2."}, "notes": ["The conductivity is a mean over directions, for the perfect lattice as it is at 0 K, whether or not that survives to this temperature.", "The force constants were fitted to the forces in 128 randomly displaced supercells, with Born charges found by perturbation theory with r²SCAN.", "The strongest bonds set the cubic forces' share, which says little of a loosely held atom.", "The carriers' medians are weighted by the heat that each mode carries, and that of the free path needn't be the product of the other two. These medians follow whichever modes still carry the heat, so more scattering can raise them.", "Branches are counted from the lowest at each wavevector.", "The phonons' mesh has 910 wavevectors, and a listed mode's share of the heat is that of all its equivalent wavevectors together. The modes nearest Γ also stand for the longer waves that the mesh misses, so their shares, and those of the lowest frequencies, depend on the mesh.", "The grains' walls are taken to scatter every phonon. The values by axis within one grain include tunnelling.", "The crystal is taken as perfectly ordered, and any mixing of its elements on one kind of site, as in a solid solution, would usually lower the conductivity, and greatly if their masses differ widely.", "An element's sites are numbered in the order in which the structure lists them.", "Wavevectors q are in the reciprocal axes of the conventional cell.", "The values leave out spin–orbit coupling."], "caution": "The crystal's structure or ground state is in some doubt; see the notes after the results.", "structure": {"cell": {"a": 7.23, "b": 10.198, "c": 3.206}, "sites": [["Ca", "2a", 0, 0, 0], ["Pd", "2b", 0.5, 0, 0], ["Pt", "4f", 0.25, 0.25, 0.5], ["O", "4j", 0, 0.1631, 0.5], ["O", "8p", 0.2064, 0.3695, 0]], "relaxed_in": "r²SCAN", "starting_structure": "a guess, made by putting other elements into another crystal's structure, and relaxing or resizing it with learned potentials"}, "values": {"conductivity_W_per_m_K": 45, "conductivity_by_axis_W_per_m_K": {"a": 41, "b": 33, "c": 60}, "isotopically_pure_conductivity_W_per_m_K": 46, "conductivity_in_100_nm_grains_W_per_m_K": 18, "conductivity_by_axis_within_one_100_nm_grain_W_per_m_K": {"a": 16, "b": 12, "c": 27}, "frequency_below_which_heat_is_carried_in_100_nm_grains_cm-1": {"50%": 115, "90%": 244}, "percent_of_heat_by_the_lowest_three_branches_in_100_nm_grains": 57, "lattice_thermal_diffusivity_mm2_per_s": 17, "isochoric_heat_capacity_MJ_per_m3_K": 2.58, "heat_carriers": {"median_free_path_nm": 170, "median_speed_km_per_s": 3.1, "median_lifetime_ps": 44, "percent_of_heat_capacity_that_carries_half_the_heat": 1.6}, "frequency_below_which_heat_is_carried_cm-1": {"50%": 75, "90%": 172}, "percent_of_heat_by_frequency_cm-1": {"0 to 25": 7, "25 to 50": 22, "50 to 75": 20, "75 to 100": 15, "100 to 125": 13, "125 to 150": 8, "150 to 175": 4, "175 to 200": 3, "200 to 225": 2, "225 to 250": 1, "over 250": 4}, "percent_of_heat_by_branch": {"1": 29, "2": 22, "3": 26, "4": 6, "5": 4, "6": 2, "7 to 30": 11}, "modes_that_carry_the_most_heat": [{"branch": 3, "at": "q = (0, 0, 1/13)", "equivalent_wavevectors": 2, "frequency_cm-1": 47, "speed_km_per_s": 5.8, "lifetime_ps": 230, "percent_of_heat": 2.8}, {"branch": 3, "at": "q = (1/7, 0, 1/13)", "equivalent_wavevectors": 4, "frequency_cm-1": 57, "speed_km_per_s": 5.4, "lifetime_ps": 130, "percent_of_heat": 2.2}, {"branch": 3, "at": "q = (0, 1/5, 0)", "equivalent_wavevectors": 2, "frequency_cm-1": 39, "speed_km_per_s": 6.0, "lifetime_ps": 210, "percent_of_heat": 2.1}, {"branch": 1, "at": "q = (1/7, 1/5, 1/13)", "equivalent_wavevectors": 8, "frequency_cm-1": 34, "speed_km_per_s": 3.0, "lifetime_ps": 230, "percent_of_heat": 2.0}, {"branch": 3, "at": "q = (1/7, 1/5, 1/13)", "equivalent_wavevectors": 8, "frequency_cm-1": 68, "speed_km_per_s": 5.4, "lifetime_ps": 63, "percent_of_heat": 1.8}, {"branch": 3, "at": "q = (0, 1/5, 1/13)", "equivalent_wavevectors": 4, "frequency_cm-1": 56, "speed_km_per_s": 5.4, "lifetime_ps": 110, "percent_of_heat": 1.8}, {"branch": 1, "at": "q = (1/7, 0, 0)", "equivalent_wavevectors": 2, "frequency_cm-1": 16, "speed_km_per_s": 2.5, "lifetime_ps": 1000, "percent_of_heat": 1.8}, {"branch": 2, "at": "q = (1/7, 1/5, 0)", "equivalent_wavevectors": 4, "frequency_cm-1": 29, "speed_km_per_s": 3.1, "lifetime_ps": 310, "percent_of_heat": 1.6}], "heat_capacity_weighted_anharmonic_linewidth_percent_of_frequency": 0.54, "cubic_forces_at_classical_thermal_displacements_percent_of_harmonic": 13, "four_phonon_percent_of_heat_carrying_phonons_scattering": 5, "tunnelling_percent_of_conductivity": 0}, "ground_state": {"method": "r²SCAN", "program": "dft", "energy_above_hull_meV_per_atom": 0, "magnetic_order": "none"}, "notes_on_the_results": {"notes": ["The conductivity would be 5% higher without four-phonon scattering, and unchanged in the relaxation-time approximation.", "Our own correction for the longest sound waves, which phono3py's mesh samples poorly, gives 11% of the conductivity.", "By the fitted force constants, the lowest optical mode at Γ is 117 cm⁻¹, moving the atoms mostly along c, with 90% of its kinetic energy on Pt; and the lowest mode of the waves that double the cell, at q = (1/2, 1/2, 0), is 60 cm⁻¹, moving the atoms mostly along c, with 73% of its kinetic energy on Pt and 18% on O (11% on O2). A mode can be low because its atoms are heavy, so these shares needn't show which atom is held most loosely.", "A separate calculation of its harmonic spectrum, by frozen waves, found no imaginary mode at its own wavevectors.", "The remaining notes are on the crystal's structure and ground state.", "In our tests on compounds of Rh, Ir, Pd, Pt or Au with oxygen or a halogen, so narrow a gap in r²SCAN was typically 45 to 65% narrower than HSE06's, which may itself be too wide."]}, "run_times": {"this_property": ["Drawing of randomly displaced supercells: 2 s on 4 vCPUs (AMD EPYC).", "r²SCAN single point, 74 runs: from 7 s (50 atoms, 10 k-points) to 27 s (50 atoms, 36 k-points) on 16 vCPUs (AMD EPYC), summing to 15 min.", "r²SCAN single point, 58 runs: from 14 s (30 atoms, 18 k-points) to 31 s (40 atoms, 12 k-points) on 4 vCPUs (AMD EPYC), summing to 22 min.", "r²SCAN DFPT permittivity and Born charges with their ground state (10 atoms, 300 k-points, further k-points of its own for the field's response): 52 s on 16 vCPUs (AMD EPYC).", "phono3py and FourPhonon, phonon Boltzmann transport with three-phonon scattering and randomly sampled four-phonon processes, after a fit of force constants to given forces (10 atoms, 910 three-phonon q-points): 3.1 min on 16 vCPUs (Intel Xeon).", "Together these used 6.4 vCPU-hours."]}}